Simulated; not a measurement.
{"material": "Pm-3m MgAu(100) on P3₁21 GeO₂(10-11)", "family": "metals on semiconductors and insulators", "design": {"substrate": "GeO2 P3_121", "film": "MgAu", "fit": 1}, "method": "One abrupt interface between two stoichiometric slabs in vacuum, at 0 K, with the film strained to the substrate. Indices are on the axes of each space group's standard setting. Each crystal was relaxed beforehand in r²SCAN+rVV10 in VASP. The learned potential PET-MAD ranked its faces and endings, and with D3 chose the arrangement, and but for magnetic metals and some other magnets set the film's thinning and inner displacements and each slab's far face, which DFT holds as they are. r²SCAN+rVV10 in our DFT code (PAW, 480 eV, dipole correction) relaxed up to 6 Å on each side of the interface, and the same atoms of each slab alone, for up to three pairs of endings. The values are those of the pair with the highest work of separation less the cost of its two cuts, which is the potential's less what the bare slabs gain in DFT. That pair's bare substrate is then looked up in a table, made once beforehand, of the slabs that this library's calculations relaxed for the same cut of that face. The lowest in the same cell and on the same k-mesh is taken, unless one on another mesh, or in a smaller cell that tiles this one, is clearly lower. Any with more paired anions is passed over. The table's slab is run as it stands, in this cell and on this k-mesh, and here it's 0.43 J/m² lower than the search's own. So the work of separation, the substrate's bare levels and the dipole are that slab's. The bare film is the search's own, and may not be its lowest. The field that carries the joined cell's band edges to the interface is still fitted with the search's own slab. Band edges are those of the unstrained bulk crystals in HSE06, plus any spin–orbit shift, lined up by the atoms' potentials in each slab's middle, and followed to the interface along any field there. The spin–orbit shifts of GeO₂ are from r²SCAN in VASP.", "check_against_measurements": {"summary": "The barriers were compared with published measurements on 249 pairs, whatever face was measured and with a pair's two barriers related by its measured gap, and were 0.45 eV off for electrons and 0.53 for holes (root mean square), with the largest misses on wide gaps. Their differences between two substrates under one metal beat predicting none, though for electrons only narrowly without the gaps of over 5 eV, but those between two metals on one substrate didn't: they were 0.44 eV off against 0.38, though 70% of those measured at 0.2 eV or more had the right sign. The works were compared with those of 62 pairs, mostly from liquid drops on ceramics or glass and then raised by 28% (the median by which the solid metals' calculated surface energies exceed their liquids' measured surface tensions), and were 0.76 J/m² too high on average, most of all on nitrides, SiC and diamond, and their differences were worse than predicting none (1.04 against 0.54 J/m²). The dipole is unchecked. Where two metals' barriers were calculated to differ by 0.65 eV or more, the measured difference was typically a third of that, so a ranking of metals is the calculation's, and may not hold in real contacts. The 25 electron barriers that were calculated at 0.6 eV or less, with 1.5 eV or more for holes, were 0.5 eV too low on average. About a fifth of the library was added after this comparison: most of its magnets, ordered alloys and semimetals, every crystal of over 24 atoms, and those with Pr, Nd or a noble gas. Eleven electron barriers with those metals, seven of them Cr's, were then 0.77 eV off, or 0.43 without Cr on BN, which was 2.2 eV too low. Three more were stopped unfinished.", "properties": {"electron barrier": {"bar": "missed, with an error in a change of substrate of 0.63 eV, against a bar of 0.40 and 1.31 for predicting no change", "least_change_taken_as_resolved": "0.65 eV"}, "hole barrier": {"bar": "missed, with an error in a change of substrate of 0.80 eV, against a bar of 0.40 and 1.71 for predicting no change", "least_change_taken_as_resolved": "0.8 eV"}}, "failed": {"a barrier's change between two metals on one substrate": "an error of 0.44 eV, against a bar of 0.40 and 0.38 for predicting no change", "work of separation": "an error in a change of 1.04 J/m², against a bar of 0.45 and 0.54 for predicting no change"}}, "known_limit": "Against measurements of liquid metals on crystals with a gap, this method's works of separation did worse than predicting no change. They are those of ideal, clean faces, and can be many times the measured ones, above all on diamond, SiC and nitrides.", "warnings": ["Nothing tests how far the two crystals would react in time, or whether this interface could be grown. Other faces, endings or oxygen contents can give very different values."], "caution": "Some of these results are doubtful; see the notes after them.", "substrate": {"formula": "GeO2", "space_group": "P3_121", "lattice_lengths_A": [4.927, 4.927, 5.651], "face": "(10-11)", "cells_in_the_ending": 1, "outer_planes_before_relaxing": "O, GeO at 0.9 Å, GeO₂ at 1.3 Å, GeO at 1.8 Å", "on_the_relaxed_bare_face": "each element's outermost atom lies at a depth of 0.0 Å for O and 1.1 Å for Ge", "hse06_gap_eV": 5.43, "r2scan_rvv10_gap_without_spin_orbit_coupling_eV": 4.14, "spin_orbit_coupling_included": true, "bare_ionisation_energy_eV": 9.53, "bare_electron_affinity_eV": 4.1}, "film": {"formula": "MgAu", "space_group": "Pm-3m", "lattice_lengths_A": [3.253, 3.253, 3.253], "face": "(100)", "cells_in_the_ending": 1, "outer_planes_before_relaxing": "Mg, Au at 1.6 Å", "on_the_relaxed_bare_face": "each element's outermost atom lies at a depth of 0.0 Å for Mg and 1.5 Å for Au", "note": "The lattice lengths are the unstrained crystal's, and the bare levels the strained film's.", "bare_work_function_eV": 3.47}, "fit": "10 cells of MgAu(100) on 3 of GeO₂(10-11), with [03-1] along [1-10-1], in 104.7 Å² and 242 atoms; the film is strained by +1.6% and −2.7% in the plane and +1.1% along its normal", "values": {"electron_barrier_eV": 0.22, "hole_barrier_eV": 5.21, "work_of_separation_J_per_m2": 2.23, "shortest_distance_across_A": 1.98, "interface_dipole_eV": -0.84}, "standard_errors": {"electron_barrier_eV": 0.2, "hole_barrier_eV": 0.2, "interface_dipole_eV": 0.2}, "definitions": {"electron_barrier_eV": "The substrate's conduction edge less the Fermi level.", "hole_barrier_eV": "The Fermi level less the substrate's valence edge.", "work_of_separation_J_per_m2": "The energy to part the interface into two relaxed slabs, with the film still strained.", "shortest_distance_across_A": "The shortest distance between an atom of the substrate and one of the film.", "interface_dipole_eV": "How far joining raises the film's levels against the substrate's, from where a common vacuum level puts them.", "standard_errors": "Rough allowances for tied endings, a field in a slab, charge in r²SCAN's bands or a semimetal's gap on the k-mesh. They aren't statistical, and leave out the method's own error."}, "search": ["the learned potential PET-MAD, with D3's dispersion, relaxed 32 placings of 2 pairs of endings, and has a work of separation of 3.10 J/m² for this one, against its own bare slabs", "GeO₂ ends, before relaxing and in one cell of its face, in O, GeO at 0.9 Å, GeO₂ at 1.3 Å, GeO at 1.8 Å", "MgAu ends, before relaxing and in one cell of its face, in Mg, Au at 1.6 Å"], "other_endings": [], "bonding": "shortest distance across 1.98 Å (Mg–O, the film's atom first); contacts within 1.17 times their covalent radii and 0.7 Å of both atoms' shortest: Mg–O 14.3 per nm² at 1.98–2.37 Å, Mg–Ge 2.9 per nm² at 2.55–2.79 Å", "structure": {"cell_A": [[-7.391, -7.081, 0.0], [7.391, -7.081, 0.0], [0.0, 0.0, 46.08]], "symbols": "O O Ge O Ge O Ge O O O O Ge O Ge O Ge O O O O Ge O Ge O Ge O O O O Ge O Ge O Ge O O O O Ge O Ge O Ge O O O O Ge O Ge O Ge O O O O Ge O Ge O Ge O O O O Ge O Ge O Ge O O O O Ge O Ge O Ge O O O O Ge O Ge O Ge O O O O Ge O Ge O Ge O O O O Ge O Ge O Ge O O O O Ge O Ge O Ge O O O O Ge O Ge O Ge O O O O Ge O Ge O Ge O O O O Ge O Ge O Ge O O O O Ge O Ge O Ge O O O O Ge O Ge O Ge O O Au Mg Au Mg Au Mg Au Mg Au Mg Au Mg Au Mg Au Mg Au Mg Au Mg Au Mg Au Mg Au Mg Au Mg Au Mg Au Mg Au Mg Au Mg Au Mg Au Mg Au Mg Au Mg Au Mg Au Mg Au Mg Au Mg Au Mg Au Mg Au Mg Au Mg Au Mg Au Mg Au Mg Au Mg Au Mg Au Mg Au Mg Au Mg Au Mg Au Mg", "substrate_atoms": 162, "positions_from_the_learned_potential_A": [[-0.94, -5.15, 6.88], [-2.91, -3.05, 7.59], [1.49, -7.1, 8.98], [-0.14, -1.3, 8.18], [-1.86, -4.42, 8.03], [4.75, -7.35, 8.72], [3.93, -8.9, 8.63], [1.93, -5.46, 9.04], [-1.06, -3.73, 9.52], [3.9, -9.37, 10.34], [6.73, -7.45, 10.93], [-1.31, -4.34, 11.11], [-0.46, -5.86, 11.41], [0.34, -1.8, 11.57], [-2.89, -4.62, 11.79], [1.15, -6.08, 12.0], [-0.74, -3.03, 12.14], [3.76, -8.38, 12.93], [1.3, -6.62, 13.64], [-0.74, -4.89, 14.43], [3.56, -8.86, 14.6], [-3.02, -3.31, 14.89], [0.26, -6.21, 14.99], [-0.56, -2.03, 15.08], [-1.36, -3.56, 15.37], [4.19, -7.54, 15.55], [1.3, -5.81, 16.33], [-1.17, -4.05, 17.04], [4.19, -9.4, 17.83], [1.1, -6.29, 18.01], [-0.56, -0.74, 18.3], [-2.2, -3.64, 18.39], [-0.56, -6.54, 18.49], [3.56, -8.07, 18.78], [1.73, -4.97, 18.95], [-1.17, -3.23, 19.74], [3.76, -8.56, 20.45], [1.83, -6.81, 21.26], [-1.36, -3.72, 21.39], [-0.55, -5.24, 21.71], [0.26, -1.11, 21.8], [-3.02, -3.98, 21.88], [1.12, -5.5, 22.14], [-0.77, -2.4, 22.37], [3.67, -7.98, 23.34], [1.27, -6.07, 23.82], [-0.64, -4.1, 24.68], [3.45, -8.33, 25.03], [4.44, -9.64, 25.76], [0.29, -5.52, 25.13], [-0.64, -1.18, 25.6], [-1.11, -2.96, 26.03], [-0.8, -6.88, 25.64], [1.2, -5.26, 26.59], [3.99, -5.15, 6.88], [2.02, -3.05, 7.59], [6.42, -7.1, 8.98], [-2.61, -8.38, 8.18], [3.07, -4.42, 8.03], [-5.11, -7.35, 8.72], [1.46, -1.82, 8.63], [-0.54, -12.54, 9.04], [3.87, -3.73, 9.52], [1.43, -2.28, 10.34], [-3.12, -7.45, 10.93], [3.62, -4.34, 11.11], [4.47, -5.86, 11.41], [-2.12, -8.88, 11.57], [2.04, -4.62, 11.79], [6.08, -6.08, 12.0], [-3.2, -10.11, 12.14], [1.3, -1.3, 12.93], [6.22, -6.62, 13.64], [4.19, -4.89, 14.43], [1.1, -1.78, 14.6], [1.91, -3.31, 14.89], [5.19, -6.21, 14.99], [-3.02, -9.11, 15.08], [3.56, -3.56, 15.37], [-5.66, -7.54, 15.55], [-1.17, -12.89, 16.33], [3.76, -4.05, 17.04], [1.73, -2.31, 17.83], [6.03, -6.29, 18.01], [-3.02, -7.82, 18.3], [2.73, -3.64, 18.39], [4.37, -6.54, 18.49], [-6.29, -8.07, 18.78], [-0.74, -12.05, 18.95], [-3.63, -10.32, 19.74], [1.3, -1.47, 20.45], [6.67, -6.85, 21.26], [3.54, -3.71, 21.4], [4.32, -5.25, 21.73], [-2.31, -8.13, 21.67], [1.9, -3.95, 21.94], [-1.4, -12.58, 22.11], [-3.21, -9.46, 22.35], [-6.15, -7.83, 23.24], [6.07, -5.97, 23.82], [3.97, -4.09, 24.64], [-6.39, -7.98, 24.94], [1.87, -2.18, 25.83], [5.02, -5.41, 25.08], [-2.88, -8.36, 25.48], [-3.76, -9.94, 25.96], [4.04, -6.8, 25.85], [-1.38, -12.38, 26.51], [1.52, -12.23, 6.88], [-0.45, -10.13, 7.59], [-3.44, -7.1, 8.98], [2.32, -8.38, 8.18], [0.6, -11.5, 8.03], [-0.18, -7.35, 8.72], [-1.0, -8.9, 8.63], [-3.0, -5.46, 9.04], [1.4, -10.81, 9.52], [-1.03, -9.37, 10.34], [1.8, -7.45, 10.93], [1.16, -11.42, 11.11], [-5.39, -5.86, 11.41], [2.81, -8.88, 11.57], [-0.42, -11.7, 11.79], [-3.77, -6.08, 12.0], [1.73, -10.11, 12.14], [-1.17, -8.38, 12.93], [-3.63, -6.62, 13.64], [1.73, -11.97, 14.43], [-1.36, -8.86, 14.6], [-0.56, -10.39, 14.89], [-4.66, -6.21, 14.99], [1.91, -9.11, 15.08], [1.1, -10.64, 15.37], [-0.74, -7.54, 15.55], [-3.63, -5.81, 16.33], [1.3, -11.13, 17.04], [-0.74, -9.4, 17.83], [-3.83, -6.29, 18.01], [1.91, -7.82, 18.3], [0.26, -10.72, 18.39], [-5.49, -6.54, 18.49], [-1.36, -8.07, 18.78], [-3.2, -4.97, 18.95], [1.3, -10.32, 19.74], [-1.17, -8.56, 20.45], [-3.34, -6.85, 21.09], [1.05, -10.78, 21.39], [1.84, -12.3, 21.77], [2.74, -8.2, 21.82], [-0.61, -11.05, 21.86], [-3.86, -5.49, 22.05], [1.63, -9.44, 22.33], [-1.34, -7.53, 23.0], [-3.64, -6.05, 23.73], [2.04, -11.02, 24.58], [-1.36, -8.22, 24.57], [-0.47, -9.7, 24.59], [-4.53, -5.4, 25.04], [1.87, -8.55, 25.83], [0.85, -10.23, 25.7], [-5.77, -6.52, 25.74], [-3.57, -5.37, 26.53], [-0.88, -2.58, 39.2], [-0.14, -4.7, 37.72], [-0.87, -2.57, 36.0], [-0.14, -4.7, 34.37], [-0.87, -2.58, 32.83], [-0.18, -4.6, 31.13], [-1.04, -2.36, 29.08], [0.01, -4.68, 28.1], [3.56, -8.24, 39.2], [-3.09, -3.28, 37.72], [3.56, -8.24, 36.0], [-3.09, -3.28, 34.37], [3.59, -8.31, 32.73], [-3.06, -3.27, 30.97], [3.7, -8.22, 29.18], [-3.28, -3.58, 27.62], [0.6, -6.82, 39.2], [1.34, -8.95, 37.72], [0.6, -6.82, 36.0], [1.34, -8.95, 34.37], [0.6, -6.81, 32.76], [1.39, -8.95, 31.12], [0.6, -6.83, 29.61], [1.41, -8.79, 27.9], [-6.79, -6.82, 39.2], [1.34, -1.87, 37.72], [-6.79, -6.82, 36.0], [1.34, -1.86, 34.37], [-6.78, -6.8, 32.66], [1.33, -1.84, 31.02], [-7.06, -6.88, 29.3], [1.55, -2.0, 27.95], [5.04, -5.41, 39.2], [5.78, -7.53, 37.72], [5.04, -5.4, 36.0], [5.78, -7.53, 34.37], [5.07, -5.41, 32.74], [5.79, -7.64, 31.15], [4.95, -5.59, 29.58], [5.79, -7.18, 27.26], [2.08, -3.99, 39.2], [2.82, -6.11, 37.72], [2.08, -3.99, 36.0], [2.82, -6.11, 34.37], [2.08, -3.98, 32.71], [2.83, -6.23, 31.16], [2.15, -4.09, 29.67], [2.71, -6.03, 27.63], [2.08, -11.07, 39.2], [-4.57, -6.11, 37.72], [2.08, -11.07, 36.0], [-4.57, -6.11, 34.37], [2.08, -11.09, 32.67], [-4.63, -6.1, 31.0], [2.07, -10.99, 29.43], [-4.96, -6.11, 27.85], [-0.88, -9.66, 39.2], [-0.14, -11.78, 37.72], [-0.87, -9.65, 36.0], [-0.14, -11.78, 34.37], [-0.82, -9.67, 32.75], [-0.18, -11.73, 31.0], [-0.83, -9.36, 29.38], [-0.23, -11.59, 27.9], [-3.83, -8.24, 39.2], [-3.09, -10.36, 37.72], [-3.83, -8.24, 36.0], [-3.09, -10.36, 34.37], [-3.91, -8.19, 32.71], [-3.04, -10.31, 31.19], [-3.63, -8.03, 29.27], [-3.01, -10.44, 28.33], [-2.36, -5.41, 39.2], [-1.62, -7.53, 37.72], [-2.35, -5.4, 36.0], [-1.61, -7.53, 34.37], [-2.42, -5.36, 32.7], [-1.63, -7.51, 31.21], [-2.21, -5.47, 29.47], [-2.29, -6.99, 27.04]], "relaxed_positions_A": [[-0.94, -5.15, 6.88], [-2.91, -3.05, 7.59], [1.49, -7.1, 8.98], [-0.14, -1.3, 8.18], [-1.86, -4.42, 8.03], [4.75, -7.35, 8.72], [3.93, -8.9, 8.63], [1.93, -5.46, 9.04], [-1.06, -3.73, 9.52], [3.9, -9.37, 10.34], [6.73, -7.45, 10.93], [-1.31, -4.34, 11.11], [-0.46, -5.86, 11.41], [0.34, -1.8, 11.57], [-2.89, -4.62, 11.79], [1.15, -6.08, 12.0], [-0.74, -3.03, 12.14], [3.76, -8.38, 12.93], [1.3, -6.62, 13.64], [-0.74, -4.89, 14.43], [3.56, -8.86, 14.6], [-3.02, -3.31, 14.89], [0.26, -6.21, 14.99], [-0.56, -2.03, 15.08], [-1.36, -3.56, 15.37], [4.19, -7.54, 15.55], [1.3, -5.81, 16.33], [-1.17, -4.05, 17.04], [4.19, -9.4, 17.83], [1.1, -6.29, 18.01], [-0.56, -0.74, 18.3], [-2.2, -3.64, 18.39], [-0.56, -6.54, 18.49], [3.56, -8.07, 18.78], [1.73, -4.97, 18.95], [-1.17, -3.23, 19.74], [3.76, -8.56, 20.45], [1.84, -6.82, 21.24], [-1.36, -3.73, 21.4], [-0.53, -5.26, 21.63], [0.27, -1.1, 21.82], [-3.02, -3.99, 21.85], [1.11, -5.53, 22.15], [-0.78, -2.39, 22.34], [3.68, -8.0, 23.32], [1.27, -6.12, 23.79], [-0.59, -4.14, 24.54], [3.46, -8.37, 25.04], [4.45, -9.69, 25.69], [0.31, -5.54, 25.13], [-0.61, -1.25, 25.55], [-1.1, -3.05, 25.94], [-0.79, -6.89, 25.63], [1.21, -5.26, 26.57], [3.99, -5.15, 6.88], [2.02, -3.05, 7.59], [6.42, -7.1, 8.98], [-2.61, -8.38, 8.18], [3.07, -4.42, 8.03], [-5.11, -7.35, 8.72], [1.46, -1.82, 8.63], [-0.54, -12.54, 9.04], [3.87, -3.73, 9.52], [1.43, -2.28, 10.34], [-3.12, -7.45, 10.93], [3.62, -4.34, 11.11], [4.47, -5.86, 11.41], [-2.12, -8.88, 11.57], [2.04, -4.62, 11.79], [6.08, -6.08, 12.0], [-3.2, -10.11, 12.14], [1.3, -1.3, 12.93], [6.22, -6.62, 13.64], [4.19, -4.89, 14.43], [1.1, -1.78, 14.6], [1.91, -3.31, 14.89], [5.19, -6.21, 14.99], [-3.02, -9.11, 15.08], [3.56, -3.56, 15.37], [-5.66, -7.54, 15.55], [-1.17, -12.89, 16.33], [3.76, -4.05, 17.04], [1.73, -2.31, 17.83], [6.03, -6.29, 18.01], [-3.02, -7.82, 18.3], [2.73, -3.64, 18.39], [4.37, -6.54, 18.49], [-6.29, -8.07, 18.78], [-0.74, -12.05, 18.95], [-3.63, -10.32, 19.74], [1.3, -1.47, 20.45], [6.68, -6.85, 21.23], [3.54, -3.72, 21.41], [4.32, -5.27, 21.66], [-2.3, -8.12, 21.69], [1.9, -3.97, 21.93], [-1.4, -12.6, 22.11], [-3.22, -9.46, 22.33], [-6.13, -7.85, 23.23], [6.06, -6.0, 23.79], [4.01, -4.12, 24.61], [-6.37, -8.03, 24.95], [1.91, -2.24, 25.79], [5.04, -5.45, 25.1], [-2.88, -8.38, 25.42], [-3.72, -9.97, 25.95], [4.05, -6.84, 25.81], [-1.31, -12.45, 26.47], [1.52, -12.23, 6.88], [-0.45, -10.13, 7.59], [-3.44, -7.1, 8.98], [2.32, -8.38, 8.18], [0.6, -11.5, 8.03], [-0.18, -7.35, 8.72], [-1.0, -8.9, 8.63], [-3.0, -5.46, 9.04], [1.4, -10.81, 9.52], [-1.03, -9.37, 10.34], [1.8, -7.45, 10.93], [1.16, -11.42, 11.11], [-5.39, -5.86, 11.41], [2.81, -8.88, 11.57], [-0.42, -11.7, 11.79], [-3.77, -6.08, 12.0], [1.73, -10.11, 12.14], [-1.17, -8.38, 12.93], [-3.63, -6.62, 13.64], [1.73, -11.97, 14.43], [-1.36, -8.86, 14.6], [-0.56, -10.39, 14.89], [-4.66, -6.21, 14.99], [1.91, -9.11, 15.08], [1.1, -10.64, 15.37], [-0.74, -7.54, 15.55], [-3.63, -5.81, 16.33], [1.3, -11.13, 17.04], [-0.74, -9.4, 17.83], [-3.83, -6.29, 18.01], [1.91, -7.82, 18.3], [0.26, -10.72, 18.39], [-5.49, -6.54, 18.49], [-1.36, -8.07, 18.78], [-3.2, -4.97, 18.95], [1.3, -10.32, 19.74], [-1.17, -8.56, 20.45], [-3.32, -6.84, 21.07], [1.04, -10.79, 21.4], [1.85, -12.32, 21.69], [2.75, -8.2, 21.84], [-0.62, -11.07, 21.82], [-3.86, -5.51, 22.05], [1.61, -9.43, 22.31], [-1.32, -7.53, 23.0], [-3.64, -6.07, 23.7], [2.03, -11.07, 24.49], [-1.34, -8.24, 24.57], [-0.44, -9.7, 24.51], [-4.53, -5.42, 25.04], [1.88, -8.63, 25.8], [0.85, -10.28, 25.65], [-5.75, -6.55, 25.7], [-3.57, -5.37, 26.51], [-0.89, -2.54, 39.27], [-0.15, -4.66, 37.79], [-0.88, -2.53, 36.07], [-0.15, -4.66, 34.44], [-0.89, -2.54, 32.85], [-0.18, -4.59, 31.19], [-0.98, -2.38, 29.29], [0.01, -4.63, 28.08], [3.55, -8.2, 39.27], [-3.1, -3.24, 37.79], [3.55, -8.2, 36.07], [-3.1, -3.24, 34.44], [3.54, -8.26, 32.81], [-3.1, -3.24, 31.04], [3.77, -8.19, 29.14], [-3.24, -3.56, 27.66], [0.59, -6.78, 39.27], [1.33, -8.91, 37.79], [0.59, -6.78, 36.07], [1.33, -8.91, 34.44], [0.61, -6.78, 32.81], [1.38, -8.92, 31.16], [0.56, -6.81, 29.6], [1.44, -8.76, 27.92], [-6.8, -6.78, 39.27], [1.33, -1.83, 37.79], [-6.8, -6.78, 36.07], [1.33, -1.83, 34.44], [-6.78, -6.75, 32.75], [1.33, -1.79, 31.12], [-7.08, -6.84, 29.33], [1.56, -1.93, 28.02], [5.03, -5.37, 39.27], [5.76, -7.49, 37.79], [5.03, -5.37, 36.07], [5.77, -7.49, 34.44], [5.05, -5.35, 32.79], [5.76, -7.55, 31.25], [4.94, -5.56, 29.56], [5.82, -7.22, 27.32], [2.07, -3.95, 39.27], [2.81, -6.08, 37.79], [2.07, -3.95, 36.07], [2.81, -6.07, 34.44], [2.08, -3.96, 32.75], [2.82, -6.19, 31.18], [2.12, -4.03, 29.69], [2.69, -5.99, 27.74], [2.07, -11.03, 39.27], [-4.58, -6.08, 37.79], [2.07, -11.03, 36.07], [-4.58, -6.07, 34.44], [2.07, -11.06, 32.73], [-4.61, -6.06, 31.07], [2.06, -10.98, 29.42], [-4.96, -6.09, 27.89], [-0.89, -9.62, 39.27], [-0.15, -11.74, 37.79], [-0.88, -9.61, 36.07], [-0.15, -11.74, 34.44], [-0.84, -9.63, 32.8], [-0.18, -11.71, 31.05], [-0.81, -9.36, 29.39], [-0.26, -11.56, 27.89], [-3.84, -8.2, 39.27], [-3.1, -10.32, 37.79], [-3.84, -8.2, 36.07], [-3.1, -10.32, 34.44], [-3.9, -8.17, 32.79], [-3.06, -10.26, 31.23], [-3.59, -7.96, 29.3], [-3.03, -10.37, 28.37], [-2.37, -5.37, 39.27], [-1.63, -7.49, 37.79], [-2.36, -5.37, 36.07], [-1.62, -7.49, 34.44], [-2.41, -5.33, 32.77], [-1.63, -7.48, 31.26], [-2.21, -5.41, 29.47], [-2.27, -6.98, 27.09]], "largest_force_eV_per_A": 0.052}, "notes_on_the_results": {"warnings": ["Alone, the slab of GeO₂ has states deep in its gap, as a face that isn't fully reconstructed does. Its bare levels, the dipole and the work may therefore be far from a real surface's, and so may the line-up where the crystals hardly bond.", "The Fermi level has reached r²SCAN's own conduction band, whose carriers hold it back, so the barriers are less sure. The edges are read just behind the relaxed atoms.", "Alone, the slab of GeO₂ has rearranged, moving an atom of O by 2.0 Å. Its bare levels are that slab's, and the work is measured against it.", "The method joins the film to the table's slab again only where under 0.5 J/m² of work is left, so this joined cell is the search's own, and may not be the lowest. A lower one would have a higher work, and could have another line-up and dipole.", "The comparison with measurements had each search's own bare slabs and joined cell, so it doesn't test a work that is found this way."]}, "run_times": ["structure search with the learned potential PET-MAD and D3 (242 atoms): 753 s on 16 vCPUs (AMD EPYC).", "r²SCAN+rVV10 potentials and edges of a bulk crystal in our DFT code (9 atoms): 4 s on 16 vCPUs (AMD EPYC).", "HSE06 band edges of a bulk crystal in our DFT code (9 atoms): 9 s on 16 vCPUs (AMD EPYC).", "r²SCAN+rVV10 relaxation of a slab in our DFT code, 3 runs (80 to 242 atoms): 124 to 668 s each on 16 vCPUs (AMD EPYC, Intel Xeon).", "r²SCAN+rVV10 single point of a slab in our DFT code (242 atoms): 448 s on 60 vCPUs (AMD EPYC).", "r²SCAN+rVV10 single point of a slab in our DFT code, 2 runs (80 to 162 atoms): 64 to 237 s each on 16 vCPUs (AMD EPYC).", "r²SCAN+rVV10 single point of the table's slab in our DFT code (162 atoms): 187 s on 16 vCPUs (Intel Xeon).", "HSE06 band edges of GeO₂, at listed points and over the zone, in our DFT code (9 atoms): 12 s on 16 vCPUs (Intel Xeon)."]}